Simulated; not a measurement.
{"formula": "LiGd(CO3)2", "space_group": "C2/c", "property": "orbital make-up of the electronic states", "method": {"name": "r²SCAN, with Löwdin's projections of the states", "program": "our DFT code", "known_error": "In our tests on 61 crystals, our DFT code and VASP agreed within 0.05 eV on a centre and 1 point on a share nine times in ten, but another choice of orbitals often changes a share by 10 to 60% of itself, and typically moves a centre by 0.1 eV, or by 0.3 for an early metal's d and 0.7 for a metal's p."}, "notes": ["Our DFT code projects the states on free atoms' orbitals, made orthogonal by Löwdin's method, and our own script averages over energy, so counts and shares are approximate.", "A shell's centre is the mean energy of the middle 80% of its filled states, over all its element's atoms, and its marks are the means around their 10% and 90% points. Its count includes its share of the bonds, so a formally empty shell has one too.", "What a shell has below the lowest energy that is counted, as in the 2s bands of N, O and F, is left out, so its count can be short.", "r²SCAN puts Gd's filled 4f states about 3 eV too high, and its empty ones too low.", "Energies are from the valence-band top, and states are counted down to −12 eV. A shell may have gaps between its marks, so its centre is a mean and needn't be a level. Weight in a distant band can pull a mark far out, and the centre too.", "The shares of the highest filled and the lowest empty state are means over any states that are degenerate with them. Those within 0.3 eV can differ, since a flatter band nearby can outweigh that state.", "The rest of the states lies in shells that aren't named, such as most elements' outer s, or in no orbital, as between the atoms. Most metals' empty p shells aren't projected on, so their neighbours' counts and shares take in part of that weight.", "The d shell of Gd is wide enough to take in part of the neighbours' states, so its weight in the filled states can be too high.", "These states are calculated without spin–orbit coupling, which would split Gd 4f.", "The remaining notes are on the crystal's structure and ground state.", "The gap in r²SCAN is typically 20 to 30% too narrow, by our tests.", "r²SCAN can choose the wrong magnetic order, or give one to a crystal that really has none."], "caution": "The crystal's structure or ground state is in some doubt; see the notes after the results.", "structure": {"cell": {"a": 9.823, "b": 7.668, "c": 6.73, "beta": 124.21}, "sites": [["Li", "4e", 0, 0.2463, 0.25], ["Gd", "4e", 0, 0.8049, 0.25], ["C", "8f", 0.2297, 0.4476, 0.6298], ["O", "8f", 0.1192, 0.3317, 0.5616], ["O", "8f", 0.1196, 0.0779, 0.1908], ["O", "8f", 0.2004, 0.4067, 0.0203]], "relaxed_in": "r²SCAN", "starting_structure": "a guess, made by putting other elements into another crystal's structure, and relaxing or resizing it with learned potentials"}, "values": {"filled_shells": {"Gd 5d": {"electrons_per_atom": 1.1, "centre_eV": -4.04, "lower_mark_eV": -7.8, "upper_mark_eV": -1.1}, "Gd 4f": {"electrons_per_atom": 7.1, "centre_eV": -3.02, "lower_mark_eV": -3.2, "upper_mark_eV": -2.7}, "C 2p": {"electrons_per_atom": 1.4, "centre_eV": -6.08, "lower_mark_eV": -6.8, "upper_mark_eV": -5.2}, "O 2p": {"electrons_per_atom": 4.8, "centre_eV": -3.23, "lower_mark_eV": -7.2, "upper_mark_eV": -0.7}}, "shares_within_0.3_eV_of_the_valence_band_top_percent": {"O 2p": 96, "Gd 5d": 2, "Gd 4f": 1, "the rest": 1}, "shares_within_0.3_eV_of_the_conduction_band_bottom_percent": {"Gd 4f": 98, "O 2p": 1, "the rest": 1}, "shares_of_the_highest_filled_state_percent": {"O 2p": 97, "Gd 4f": 2, "the rest": 1}, "shares_of_the_lowest_empty_state_percent": {"Gd 4f": 95, "C 2p": 3, "O 2p": 1, "the rest": 1}, "other_spins_edge_below_the_valence_band_top_eV": 0.14, "other_spins_edge_above_the_conduction_band_bottom_eV": 1.25, "top_and_bottom_have_opposite_spins": true}, "ground_state": {"method": "r²SCAN", "program": "our DFT code", "energy_above_hull_meV_per_atom": 0, "magnetic_order": "ferromagnetic", "kind_of_order_is_decided_in_this_method": false}, "notes_on_the_results": {"notes": ["The remaining notes are on the crystal's structure and ground state.", "The magnetic order is undecided, since the lowest states are too close to rank with confidence.", "The gap depends on the order: in r²SCAN and on the same k-points, another state, with opposed spins and no net moment, has a gap that is 0.10 eV wider."]}, "run_times": {"this_property": ["Our DFT code, r²SCAN single point with density of states (20 atoms, 5×5×5 k-mesh, 10×10×10 k-mesh for the density of states, spin-polarised): 92 s on 16 vCPUs (Intel Xeon)."]}}